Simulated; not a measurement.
{"material": "P4/nmm NaMgAs(101) on Immm Sr₂PdO₃(101)", "family": "junctions of semiconductors and insulators", "design": {"substrate": "Sr2PdO3", "film": "NaMgAs", "fit": 1}, "method": "One abrupt interface between two stoichiometric slabs in vacuum, at 0 K, with the film strained to the substrate. Indices are on the axes of each space group's standard setting. Each crystal was relaxed beforehand in r²SCAN+rVV10 in VASP. The learned potential PET-MAD ranked its faces and endings, and with D3 chose the arrangement, and but for magnetic metals and some other magnets set the film's thinning and inner displacements and each slab's far face, which DFT holds as they are. r²SCAN+rVV10 in our DFT code (PAW, 480 eV, dipole correction) relaxed up to 6 Å on each side of the interface, and the same atoms of each slab alone, for up to three pairs of endings. The values are those of the pair with the highest work of separation less the cost of its two cuts, which is the potential's less what the bare slabs gain in DFT. Band edges are those of the unstrained bulk crystals in HSE06, plus any spin–orbit shift from r²SCAN in VASP, lined up by the atoms' potentials in each slab's middle, and followed to the interface along any field there.", "check_against_measurements": {"summary": "The valence offsets were compared with published measurements on 103 pairs, whatever face was measured, and the conduction offsets on 40, many of them derived from measured gaps. They were 0.91 and 0.93 eV off (root mean square). Half of the valence offsets were within 0.38 eV, but 19 missed by over 1 eV, and the worst by 3.9 eV. Sorted afterwards, those with a face that is said to be made neutral by a partly filled plane, or with a warning of a field, did no better than predicting no change, and those with a gap of over 6 eV were about 1.2 eV off. The work and the dipole are unchecked. About a fifth of the library was added after this comparison: most of its magnets, ordered alloys and semimetals, every crystal of over 24 atoms, and those with Pr, Nd or a noble gas.", "properties": {"valence offset": {"bar": "missed, with a mean error in a change of 0.92 eV, against a bar of 0.35 and 1.76 for predicting no change", "least_change_taken_as_resolved": "0.95 eV"}, "conduction offset": {"bar": "missed, with a mean error in a change of 0.70 eV, against a bar of 0.35 and 1.42 for predicting no change", "least_change_taken_as_resolved": "0.95 eV"}}}, "known_limit": "Our DFT code often warns that a k-mesh, which is shifted off Γ, lacks the crystal's symmetry. For 107 bulk crystals with that warning, the HSE06 gaps were within 0.1 eV of VASP's. Its effect on the slabs is untested.", "warnings": ["Nothing tests how far the two crystals would react in time, or whether this interface could be grown. Other faces, endings or oxygen contents can give very different values."], "caution": "Some of these results are doubtful; see the notes after them.", "substrate": {"formula": "Sr2PdO3", "space_group": "Immm", "lattice_lengths_A": [3.518, 3.992, 12.779], "face": "(101)", "cells_in_the_ending": 1, "outer_planes_before_relaxing": "Sr, O at 0.7 Å, PdO at 1.2 Å, O at 1.7 Å", "on_the_relaxed_bare_face": "each element's outermost atom lies at a depth of 0.0 Å for Sr, 0.6 Å for O and 0.9 Å for Pd", "hse06_gap_eV": 2.03, "r2scan_rvv10_gap_without_spin_orbit_coupling_eV": 0.57, "spin_orbit_coupling_included": true, "bare_ionisation_energy_eV": 3.26, "bare_electron_affinity_eV": 1.23}, "film": {"formula": "NaMgAs", "space_group": "P4/nmm", "lattice_lengths_A": [4.365, 4.365, 7.084], "face": "(101)", "cells_in_the_ending": 1, "outer_planes_before_relaxing": "Na, Mg at 0.5 Å, As₂ at 1.4 Å, Mg at 2.4 Å", "on_the_relaxed_bare_face": "each element's outermost atom lies at a depth of 0.0 Å for Na, 0.3 Å for Mg and 0.8 Å for As", "note": "The lattice lengths are the unstrained crystal's, and the bare levels the strained film's.", "hse06_gap_eV": 1.76, "r2scan_rvv10_gap_without_spin_orbit_coupling_eV": 1.73, "spin_orbit_coupling_included": true, "bare_ionisation_energy_eV": 3.55, "bare_electron_affinity_eV": 1.8}, "fit": "3 cells of NaMgAs(101) on 4 of Sr₂PdO₃(101), with [10-1] along [010], in 105.8 Å² and 258 atoms; the film is strained by +1.2% and −4.0% in the plane and +1.6% along its normal", "values": {"valence_offset_eV": 1.01, "conduction_offset_eV": 0.74, "work_of_separation_J_per_m2": 0.97, "shortest_distance_across_A": 1.9, "interface_dipole_eV": 1.31, "alignment": "staggered (type II), with the lower conduction edge in Sr₂PdO₃ and the higher valence edge in NaMgAs"}, "standard_errors": {}, "definitions": {"valence_offset_eV": "The film's valence edge less the substrate's.", "conduction_offset_eV": "The film's conduction edge less the substrate's.", "work_of_separation_J_per_m2": "The energy to part the interface into two relaxed slabs, with the film still strained.", "shortest_distance_across_A": "The shortest distance between an atom of the substrate and one of the film.", "interface_dipole_eV": "How far joining raises the film's levels against the substrate's, from where a common vacuum level puts them."}, "search": ["the learned potential PET-MAD, with D3's dispersion, relaxed 32 placings, and has a work of separation of 1.14 J/m² for this one", "Sr₂PdO₃ ends, before relaxing and in one cell of its face, in Sr, O at 0.7 Å, PdO at 1.2 Å, O at 1.7 Å", "NaMgAs ends, before relaxing and in one cell of its face, in Na, Mg at 0.5 Å, As₂ at 1.4 Å, Mg at 2.4 Å"], "other_endings": [], "bonding": "shortest distance across 1.90 Å (Mg–O, the film's atom first); contacts within 1.17 times their covalent radii and 0.7 Å of both atoms' shortest: Mg–O 1.9 per nm² at 1.90–2.05 Å, Na–O 2.8 per nm² at 2.29–2.50 Å, Na–Pd 1.9 per nm² at 2.78–2.88 Å, As–Sr 4.7 per nm² at 3.10–3.44 Å, Mg–Sr 1.9 per nm² at 3.18–3.57 Å", "structure": {"cell_A": [[-7.985, 0.0, 0.0], [0.0, -13.255, 0.0], [0.0, 0.0, 56.0]], "symbols": "Sr O Pd O O Sr Sr O Pd O O Sr Sr O Pd O O Sr Sr O Pd O O Sr Sr O Pd O O Sr Sr O Pd O O Sr Sr O Pd O O Sr Sr O Pd O O Sr Sr O Pd O O Sr Sr O Pd O O Sr Sr O Pd O O Sr Sr O Pd O O Sr Sr O Pd O O Sr Sr O Pd O O Sr Sr O Pd O O Sr Sr O Pd O O Sr Sr O Pd O O Sr Sr O Pd O O Sr Sr O Pd O O Sr Sr O Pd O O Sr Sr O Pd O O Sr Sr O Pd O O Sr Sr O Pd O O Sr Sr O Pd O O Sr Sr O Pd O O Sr Sr O Pd O O Sr Sr O Pd O O Sr Sr O Pd O O Sr Na Mg As As Mg Na Na Mg As As Mg Na Na Mg As As Mg Na Na Mg As As Mg Na Na Mg As As Mg Na Na Mg As As Mg Na Na Mg As As Mg Na Na Mg As As Mg Na Na Mg As As Mg Na Na Mg As As Mg Na Na Mg As As Mg Na Na Mg As As Mg Na Na Mg As As Mg Na Na Mg As As Mg Na Na Mg As As Mg Na", "substrate_atoms": 168, "positions_from_the_learned_potential_A": [[-1.99, -5.32, 7.31], [-1.99, -3.07, 7.93], [-1.99, -1.08, 8.21], [-3.99, -0.88, 8.41], [-3.99, -5.63, 8.66], [-3.99, -3.21, 9.45], [-2.0, -6.3, 10.56], [-1.99, -3.95, 11.22], [-2.0, -1.99, 11.78], [-3.99, -1.9, 11.66], [-3.99, -6.61, 12.25], [-3.99, -4.24, 12.9], [-3.99, -0.61, 13.9], [-2.0, -4.87, 14.55], [-2.0, -2.89, 15.1], [-3.99, -2.89, 15.1], [-2.0, -0.92, 15.64], [-3.99, -5.17, 16.29], [-3.99, -1.55, 17.29], [-2.0, -5.8, 17.95], [-2.0, -3.83, 18.49], [-3.99, -3.83, 18.49], [-2.0, -1.85, 19.03], [-3.99, -6.1, 19.69], [-3.99, -2.48, 20.68], [-3.99, -0.11, 21.34], [-2.0, -4.76, 21.88], [-3.99, -4.76, 21.88], [-2.0, -2.78, 22.43], [-2.0, -0.41, 23.08], [-3.99, -3.41, 24.08], [-3.98, -1.04, 24.76], [-1.99, -5.7, 25.34], [-3.98, -5.67, 25.15], [-1.98, -3.71, 25.83], [-1.99, -1.34, 26.54], [-3.91, -4.37, 27.49], [-3.95, -1.97, 28.35], [-5.96, -6.61, 28.69], [-3.97, -6.64, 28.37], [-1.88, -4.58, 29.04], [-2.0, -2.35, 29.85], [-7.98, -11.95, 7.31], [-7.98, -9.7, 7.93], [-7.98, -7.7, 8.21], [-2.0, -7.5, 8.41], [-2.0, -12.26, 8.66], [-1.99, -9.84, 9.45], [-7.98, -12.93, 10.56], [-7.98, -10.57, 11.22], [-7.98, -8.62, 11.78], [-2.0, -8.53, 11.66], [-2.0, -13.24, 12.25], [-2.0, -10.86, 12.9], [-2.0, -7.24, 13.9], [-0.0, -11.49, 14.55], [-0.0, -9.52, 15.1], [-2.0, -9.52, 15.1], [-0.0, -7.54, 15.64], [-2.0, -11.8, 16.29], [-2.0, -8.17, 17.29], [-0.0, -12.43, 17.95], [-0.0, -10.45, 18.49], [-2.0, -10.45, 18.49], [-0.0, -8.48, 19.03], [-2.0, -12.73, 19.69], [-2.0, -9.11, 20.68], [-2.0, -6.74, 21.34], [0.0, -11.39, 21.88], [-2.0, -11.39, 21.88], [-0.0, -9.41, 22.43], [-0.0, -7.04, 23.08], [-2.0, -10.04, 24.08], [-1.99, -7.68, 24.77], [-0.02, -12.29, 25.26], [-2.0, -12.37, 25.46], [-0.02, -10.33, 25.8], [-0.0, -7.99, 26.49], [-2.02, -10.99, 27.58], [-1.98, -8.61, 28.29], [-4.05, -13.22, 28.9], [-2.02, -0.07, 28.85], [-0.01, -11.24, 29.1], [-7.92, -8.96, 29.88], [-5.99, -5.32, 7.31], [-5.98, -3.07, 7.93], [-5.99, -1.08, 8.21], [-7.98, -0.88, 8.41], [-7.98, -5.63, 8.66], [-7.98, -3.21, 9.45], [-5.99, -6.3, 10.56], [-5.99, -3.95, 11.22], [-5.99, -1.99, 11.78], [-7.98, -1.9, 11.66], [0.0, -6.61, 12.25], [-0.0, -4.24, 12.9], [-7.98, -0.61, 13.9], [-5.99, -4.87, 14.55], [-5.99, -2.89, 15.1], [-7.98, -2.89, 15.1], [-5.99, -0.92, 15.64], [-0.0, -5.17, 16.29], [-7.98, -1.55, 17.29], [-5.99, -5.8, 17.95], [-5.99, -3.83, 18.49], [0.0, -3.83, 18.49], [-5.99, -1.85, 19.03], [-0.0, -6.1, 19.69], [-7.98, -2.48, 20.68], [0.0, -0.11, 21.34], [-5.99, -4.76, 21.88], [-0.0, -4.76, 21.88], [-5.99, -2.78, 22.43], [-5.99, -0.41, 23.08], [-7.98, -3.41, 24.08], [-0.02, -1.03, 24.74], [-5.98, -5.7, 25.37], [-7.98, -5.7, 25.2], [-5.97, -3.71, 25.91], [-6.0, -1.3, 26.32], [-0.02, -4.41, 27.45], [-0.09, -2.01, 28.21], [-1.97, -6.57, 28.67], [-7.96, -6.78, 28.74], [-5.89, -4.7, 29.33], [-6.08, -2.34, 29.47], [-3.99, -11.95, 7.31], [-3.99, -9.7, 7.93], [-3.99, -7.7, 8.21], [-5.99, -7.5, 8.41], [-5.99, -12.26, 8.66], [-5.99, -9.84, 9.45], [-3.99, -12.93, 10.56], [-3.99, -10.57, 11.22], [-3.99, -8.62, 11.78], [-5.99, -8.53, 11.66], [-5.99, -13.24, 12.25], [-5.99, -10.86, 12.9], [-5.99, -7.24, 13.9], [-3.99, -11.49, 14.55], [-3.99, -9.52, 15.1], [-5.99, -9.52, 15.1], [-3.99, -7.54, 15.64], [-5.99, -11.8, 16.29], [-5.99, -8.17, 17.29], [-3.99, -12.43, 17.95], [-3.99, -10.45, 18.49], [-5.99, -10.45, 18.49], [-3.99, -8.48, 19.03], [-5.99, -12.73, 19.69], [-5.99, -9.11, 20.68], [-5.99, -6.74, 21.34], [-3.99, -11.39, 21.88], [-5.99, -11.39, 21.88], [-3.99, -9.41, 22.43], [-3.99, -7.04, 23.08], [-5.99, -10.04, 24.08], [-5.99, -7.66, 24.77], [-3.98, -12.3, 25.26], [-5.99, -12.31, 25.16], [-3.99, -10.35, 25.81], [-3.99, -7.99, 26.38], [-6.01, -10.99, 27.5], [-5.97, -8.61, 28.2], [-7.97, -13.22, 28.72], [-5.99, -0.08, 28.39], [-4.08, -11.13, 29.22], [-3.95, -8.61, 29.76], [-7.77, -3.23, 48.69], [-2.96, -3.23, 48.39], [-1.66, -5.44, 47.91], [-5.32, -3.22, 47.29], [-4.03, -5.43, 46.62], [-7.29, -5.44, 46.06], [-1.95, -3.23, 45.15], [-5.1, -3.23, 44.68], [-3.8, -5.43, 43.92], [-7.51, -3.22, 43.59], [-6.21, -5.43, 42.83], [-1.44, -5.44, 42.3], [-4.09, -3.23, 41.46], [-7.31, -3.23, 40.93], [-6.01, -5.44, 40.17], [-1.72, -3.22, 39.82], [-0.42, -5.43, 39.05], [-3.64, -5.44, 38.52], [-6.29, -3.23, 37.68], [-1.52, -3.23, 37.15], [-0.25, -5.45, 36.4], [-3.9, -3.24, 36.1], [-2.71, -5.49, 35.26], [-5.86, -5.6, 34.63], [-0.45, -4.0, 33.86], [-3.77, -3.29, 33.4], [-2.61, -5.44, 32.57], [-6.18, -3.15, 32.43], [-5.16, -5.3, 31.12], [-0.28, -5.44, 30.67], [-7.77, -7.64, 48.69], [-2.96, -7.65, 48.39], [-1.66, -9.85, 47.91], [-5.32, -7.64, 47.29], [-4.03, -9.85, 46.62], [-7.29, -9.85, 46.06], [-1.95, -7.65, 45.15], [-5.1, -7.64, 44.68], [-3.8, -9.85, 43.92], [-7.51, -7.64, 43.59], [-6.21, -9.85, 42.83], [-1.44, -9.86, 42.3], [-4.09, -7.64, 41.46], [-7.31, -7.65, 40.93], [-6.01, -9.86, 40.17], [-1.72, -7.64, 39.82], [-0.42, -9.85, 39.05], [-3.64, -9.86, 38.52], [-6.29, -7.64, 37.68], [-1.52, -7.65, 37.15], [-0.26, -9.83, 36.39], [-3.97, -7.64, 36.04], [-2.73, -9.78, 35.32], [-6.0, -9.59, 34.44], [-0.69, -7.63, 33.61], [-3.9, -7.64, 33.22], [-2.63, -9.93, 32.56], [-6.23, -7.51, 32.15], [-4.65, -11.32, 31.0], [-1.38, -12.05, 30.8], [-7.77, -12.06, 48.69], [-2.96, -12.06, 48.39], [-1.66, -1.02, 47.91], [-5.32, -12.06, 47.29], [-4.03, -1.02, 46.62], [-7.29, -1.02, 46.06], [-1.95, -12.07, 45.15], [-5.1, -12.06, 44.68], [-3.8, -1.02, 43.92], [-7.51, -12.06, 43.59], [-6.21, -1.02, 42.83], [-1.44, -1.03, 42.3], [-4.09, -12.06, 41.46], [-7.31, -12.07, 40.93], [-6.01, -1.02, 40.17], [-1.72, -12.06, 39.82], [-0.42, -1.02, 39.05], [-3.64, -1.03, 38.52], [-6.29, -12.06, 37.68], [-1.52, -12.07, 37.15], [-0.22, -1.01, 36.4], [-3.89, -12.07, 36.21], [-2.6, -1.04, 35.33], [-5.68, -1.08, 35.18], [-0.64, -11.57, 34.08], [-3.88, -11.99, 33.66], [-2.58, -0.93, 32.71], [-6.31, -12.08, 32.67], [-5.04, -0.91, 32.07], [-7.91, -1.09, 33.15]], "relaxed_positions_A": [[-1.99, -5.32, 7.31], [-1.99, -3.07, 7.93], [-1.99, -1.08, 8.21], [-3.99, -0.88, 8.41], [-3.99, -5.63, 8.66], [-3.99, -3.21, 9.45], [-2.0, -6.3, 10.56], [-1.99, -3.95, 11.22], [-2.0, -1.99, 11.78], [-3.99, -1.9, 11.66], [-3.99, -6.61, 12.25], [-3.99, -4.24, 12.9], [-3.99, -0.61, 13.9], [-2.0, -4.87, 14.55], [-2.0, -2.89, 15.1], [-3.99, -2.89, 15.1], [-2.0, -0.92, 15.64], [-3.99, -5.17, 16.29], [-3.99, -1.55, 17.29], [-2.0, -5.8, 17.95], [-2.0, -3.83, 18.49], [-3.99, -3.83, 18.49], [-2.0, -1.85, 19.03], [-3.99, -6.1, 19.69], [-3.99, -2.48, 20.68], [-3.99, -0.11, 21.34], [-2.0, -4.76, 21.88], [-3.99, -4.76, 21.88], [-2.0, -2.78, 22.43], [-2.0, -0.41, 23.08], [-3.99, -3.41, 24.08], [-3.99, -1.04, 24.77], [-1.99, -5.7, 25.32], [-3.98, -5.67, 25.17], [-1.98, -3.71, 25.81], [-1.98, -1.34, 26.46], [-3.92, -4.38, 27.51], [-3.96, -1.96, 28.29], [-5.95, -6.6, 28.72], [-3.97, -6.65, 28.41], [-1.89, -4.56, 29.03], [-2.01, -2.32, 29.82], [-7.98, -11.95, 7.31], [-7.98, -9.7, 7.93], [-7.98, -7.7, 8.21], [-2.0, -7.5, 8.41], [-2.0, -12.26, 8.66], [-1.99, -9.84, 9.45], [-7.98, -12.93, 10.56], [-7.98, -10.57, 11.22], [-7.98, -8.62, 11.78], [-2.0, -8.53, 11.66], [-2.0, -13.24, 12.25], [-2.0, -10.86, 12.9], [-2.0, -7.24, 13.9], [0.0, -11.49, 14.55], [0.0, -9.52, 15.1], [-2.0, -9.52, 15.1], [0.0, -7.54, 15.64], [-2.0, -11.8, 16.29], [-2.0, -8.17, 17.29], [0.0, -12.43, 17.95], [0.0, -10.45, 18.49], [-2.0, -10.45, 18.49], [0.0, -8.48, 19.03], [-2.0, -12.73, 19.69], [-2.0, -9.11, 20.68], [-2.0, -6.74, 21.34], [0.0, -11.39, 21.88], [-2.0, -11.39, 21.88], [0.0, -9.41, 22.43], [0.0, -7.04, 23.08], [-2.0, -10.04, 24.08], [-1.99, -7.68, 24.76], [-0.01, -12.31, 25.33], [-2.0, -12.33, 25.2], [-0.01, -10.33, 25.82], [0.0, -7.98, 26.48], [-2.01, -10.97, 27.56], [-1.98, -8.6, 28.29], [-4.02, -13.21, 28.78], [-2.01, -0.06, 28.59], [-0.03, -11.21, 29.06], [-7.93, -8.92, 29.85], [-5.99, -5.32, 7.31], [-5.98, -3.07, 7.93], [-5.99, -1.08, 8.21], [-7.98, -0.88, 8.41], [-7.98, -5.63, 8.66], [-7.98, -3.21, 9.45], [-5.99, -6.3, 10.56], [-5.99, -3.95, 11.22], [-5.99, -1.99, 11.78], [-7.98, -1.9, 11.66], [0.0, -6.61, 12.25], [0.0, -4.24, 12.9], [-7.98, -0.61, 13.9], [-5.99, -4.87, 14.55], [-5.99, -2.89, 15.1], [-7.98, -2.89, 15.1], [-5.99, -0.92, 15.64], [0.0, -5.17, 16.29], [-7.98, -1.55, 17.29], [-5.99, -5.8, 17.95], [-5.99, -3.83, 18.49], [0.0, -3.83, 18.49], [-5.99, -1.85, 19.03], [0.0, -6.1, 19.69], [-7.98, -2.48, 20.68], [0.0, -0.11, 21.34], [-5.99, -4.76, 21.88], [0.0, -4.76, 21.88], [-5.99, -2.78, 22.43], [-5.99, -0.41, 23.08], [-7.98, -3.41, 24.08], [0.0, -1.04, 24.76], [-5.98, -5.7, 25.34], [-7.98, -5.68, 25.19], [-5.97, -3.72, 25.87], [-5.99, -1.33, 26.34], [-0.0, -4.4, 27.46], [-0.06, -2.0, 28.21], [-1.98, -6.57, 28.71], [-7.97, -6.69, 28.59], [-5.86, -4.67, 29.34], [-6.06, -2.3, 29.53], [-3.99, -11.95, 7.31], [-3.99, -9.7, 7.93], [-3.99, -7.7, 8.21], [-5.99, -7.5, 8.41], [-5.99, -12.26, 8.66], [-5.99, -9.84, 9.45], [-3.99, -12.93, 10.56], [-3.99, -10.57, 11.22], [-3.99, -8.62, 11.78], [-5.99, -8.53, 11.66], [-5.99, -13.24, 12.25], [-5.99, -10.86, 12.9], [-5.99, -7.24, 13.9], [-3.99, -11.49, 14.55], [-3.99, -9.52, 15.1], [-5.99, -9.52, 15.1], [-3.99, -7.54, 15.64], [-5.99, -11.8, 16.29], [-5.99, -8.17, 17.29], [-3.99, -12.43, 17.95], [-3.99, -10.45, 18.49], [-5.99, -10.45, 18.49], [-3.99, -8.48, 19.03], [-5.99, -12.73, 19.69], [-5.99, -9.11, 20.68], [-5.99, -6.74, 21.34], [-3.99, -11.39, 21.88], [-5.99, -11.39, 21.88], [-3.99, -9.41, 22.43], [-3.99, -7.04, 23.08], [-5.99, -10.04, 24.08], [-5.99, -7.67, 24.76], [-3.99, -12.32, 25.34], [-5.99, -12.31, 25.17], [-3.99, -10.35, 25.83], [-3.99, -7.99, 26.41], [-6.01, -10.98, 27.53], [-5.98, -8.6, 28.2], [-7.98, -13.21, 28.69], [-5.99, -0.07, 28.39], [-4.04, -11.16, 29.17], [-3.99, -8.67, 29.8], [-7.83, -3.2, 48.77], [-3.02, -3.2, 48.47], [-1.72, -5.41, 48.0], [-5.38, -3.2, 47.38], [-4.09, -5.41, 46.7], [-7.35, -5.41, 46.14], [-2.01, -3.2, 45.23], [-5.16, -3.2, 44.76], [-3.86, -5.41, 44.0], [-7.57, -3.19, 43.67], [-6.27, -5.41, 42.91], [-1.5, -5.42, 42.38], [-4.15, -3.2, 41.54], [-7.37, -3.2, 41.01], [-6.07, -5.41, 40.25], [-1.78, -3.19, 39.9], [-0.48, -5.41, 39.13], [-3.7, -5.42, 38.6], [-6.35, -3.2, 37.76], [-1.58, -3.2, 37.24], [-0.31, -5.43, 36.47], [-3.95, -3.22, 36.12], [-2.76, -5.48, 35.3], [-5.93, -5.6, 34.67], [-0.53, -3.95, 33.95], [-3.81, -3.28, 33.43], [-2.63, -5.42, 32.57], [-6.27, -3.17, 32.49], [-5.15, -5.27, 31.17], [-0.26, -5.42, 30.71], [-7.83, -7.62, 48.77], [-3.02, -7.62, 48.47], [-1.72, -9.83, 48.0], [-5.38, -7.62, 47.38], [-4.09, -9.83, 46.7], [-7.35, -9.83, 46.14], [-2.01, -7.62, 45.23], [-5.16, -7.62, 44.76], [-3.86, -9.83, 44.0], [-7.57, -7.61, 43.67], [-6.27, -9.83, 42.91], [-1.5, -9.84, 42.38], [-4.15, -7.62, 41.54], [-7.37, -7.62, 41.01], [-6.07, -9.83, 40.25], [-1.78, -7.61, 39.9], [-0.48, -9.83, 39.13], [-3.7, -9.84, 38.6], [-6.35, -7.62, 37.76], [-1.58, -7.62, 37.24], [-0.31, -9.81, 36.47], [-4.02, -7.63, 36.06], [-2.75, -9.76, 35.36], [-6.06, -9.52, 34.48], [-0.71, -7.61, 33.58], [-3.93, -7.63, 33.21], [-2.61, -9.93, 32.57], [-6.25, -7.48, 32.11], [-4.35, -11.53, 31.01], [-1.0, -11.99, 30.98], [-7.83, -12.04, 48.77], [-3.02, -12.04, 48.47], [-1.72, -0.99, 48.0], [-5.38, -12.03, 47.38], [-4.09, -0.99, 46.7], [-7.35, -0.99, 46.14], [-2.01, -12.04, 45.23], [-5.16, -12.04, 44.76], [-3.86, -0.99, 44.0], [-7.57, -12.03, 43.67], [-6.27, -0.99, 42.91], [-1.5, -1.0, 42.38], [-4.15, -12.04, 41.54], [-7.37, -12.04, 41.01], [-6.07, -1.0, 40.25], [-1.78, -12.03, 39.9], [-0.48, -0.99, 39.13], [-3.7, -1.0, 38.6], [-6.35, -12.04, 37.76], [-1.58, -12.04, 37.24], [-0.3, -0.98, 36.45], [-3.95, -12.04, 36.27], [-2.67, -1.01, 35.36], [-5.73, -1.04, 35.35], [-0.59, -11.54, 34.17], [-3.95, -11.93, 33.73], [-2.66, -0.85, 32.66], [-6.33, -12.0, 32.56], [-5.16, -0.93, 32.26], [-7.98, -1.07, 33.28]], "largest_force_eV_per_A": 0.042}, "notes_on_the_results": {"warnings": ["The joined cell has rearranged, moving an atom of Na in NaMgAs by 2.3 Å, and another search could end elsewhere."]}, "run_times": ["structure search with the learned potential PET-MAD and D3 (258 atoms): 794 s on 16 vCPUs (AMD EPYC).", "r²SCAN+rVV10 potentials and edges of a bulk crystal in our DFT code, 2 runs (6 atoms): 4 to 5 s each on 16 vCPUs (AMD EPYC).", "HSE06 band edges of a bulk crystal in our DFT code, 2 runs (6 atoms): 12 s each on 16 vCPUs (AMD EPYC).", "r²SCAN+rVV10 relaxation of a slab in our DFT code, 3 runs (90 to 258 atoms): 72 to 1,705 s each on 16 vCPUs (AMD EPYC).", "r²SCAN+rVV10 single point of a slab in our DFT code, 3 runs (90 to 258 atoms): 51 to 577 s each on 16 vCPUs (AMD EPYC)."]}